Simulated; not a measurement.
{"material": "I-42d MgGeAs₂(100) on P6₃/mmc MoTe₂(0001)", "family": "junctions of semiconductors and insulators", "design": {"substrate": "MoTe2", "film": "MgGeAs2", "fit": 1}, "method": "One abrupt interface between two stoichiometric slabs in vacuum, at 0 K, with the film strained to the substrate. Indices are on the axes of each space group's standard setting. Each crystal was relaxed beforehand in r²SCAN+rVV10 in VASP. The learned potential PET-MAD ranked its faces and endings, and with D3 chose the arrangement, and but for magnetic metals and some other magnets set the film's thinning and inner displacements and each slab's far face, which DFT holds as they are. r²SCAN+rVV10 in our DFT code (PAW, 480 eV, dipole correction) relaxed up to 6 Å on each side of the interface, and the same atoms of each slab alone, for up to three pairs of endings. The values are those of the pair with the highest work of separation less the cost of its two cuts, which is the potential's less what the bare slabs gain in DFT. Band edges are those of the unstrained bulk crystals in HSE06, plus any spin–orbit shift from r²SCAN in VASP, lined up by the atoms' potentials in each slab's middle, and followed to the interface along any field there.", "check_against_measurements": {"summary": "The valence offsets were compared with published measurements on 103 pairs, whatever face was measured, and the conduction offsets on 40, many of them derived from measured gaps. They were 0.91 and 0.93 eV off (root mean square). Half of the valence offsets were within 0.38 eV, but 19 missed by over 1 eV, and the worst by 3.9 eV. Sorted afterwards, those with a face that is said to be made neutral by a partly filled plane, or with a warning of a field, did no better than predicting no change, and those with a gap of over 6 eV were about 1.2 eV off. The work and the dipole are unchecked. About a fifth of the library was added after this comparison: most of its magnets, ordered alloys and semimetals, every crystal of over 24 atoms, and those with Pr, Nd or a noble gas.", "properties": {"valence offset": {"bar": "missed, with a mean error in a change of 0.92 eV, against a bar of 0.35 and 1.76 for predicting no change", "least_change_taken_as_resolved": "0.95 eV"}, "conduction offset": {"bar": "missed, with a mean error in a change of 0.70 eV, against a bar of 0.35 and 1.42 for predicting no change", "least_change_taken_as_resolved": "0.95 eV"}}}, "warnings": ["Nothing tests how far the two crystals would react in time, or whether this interface could be grown. Other faces, endings or oxygen contents can give very different values."], "caution": "Some of these results are doubtful; see the notes after them.", "substrate": {"formula": "MoTe2", "space_group": "P6_3/mmc", "lattice_lengths_A": [3.546, 3.546, 14.239], "face": "(0001)", "cells_in_the_ending": 1, "outer_planes_before_relaxing": "Te, Mo at 1.8 Å", "on_the_relaxed_bare_face": "each element's outermost atom lies at a depth of 0.0 Å for Te and 1.8 Å for Mo", "hse06_gap_eV": 1.21, "r2scan_rvv10_gap_without_spin_orbit_coupling_eV": 0.9, "spin_orbit_coupling_included": true, "bare_ionisation_energy_eV": 5.14, "bare_electron_affinity_eV": 3.93}, "film": {"formula": "MgGeAs2", "space_group": "I-42d", "lattice_lengths_A": [5.944, 5.944, 11.071], "face": "(100)", "cells_in_the_ending": 1, "outer_planes_before_relaxing": "MgGe, As₄ at 1.5 Å, Mg₂Ge₂ at 3.0 Å (the cut goes through a plane of Mg₂Ge₂, and leaves it partly filled, with MgGe)", "on_the_relaxed_bare_face": "each element's outermost atom lies at a depth of 0.0 Å for Ge, 1.1 Å for Mg and 1.4 Å for As", "note": "The lattice lengths are the unstrained crystal's, and the bare levels the strained film's.", "hse06_gap_eV": 1.51, "r2scan_rvv10_gap_without_spin_orbit_coupling_eV": 1.25, "spin_orbit_coupling_included": true, "bare_ionisation_energy_eV": 4.77, "bare_electron_affinity_eV": 3.26}, "fit": "1 cell of MgGeAs₂(100) on 6 of MoTe₂(0001), with [010] along [1-100], in 65.3 Å² and 136 atoms; the film is strained by +3.3% and −3.9% in the plane and +0.6% along its normal", "values": {"valence_offset_eV": 0.56, "conduction_offset_eV": 0.87, "work_of_separation_J_per_m2": 0.29, "shortest_distance_across_A": 3.13, "interface_dipole_eV": 0.19, "alignment": "staggered (type II), with the lower conduction edge in MoTe₂ and the higher valence edge in MgGeAs₂"}, "standard_errors": {}, "definitions": {"valence_offset_eV": "The film's valence edge less the substrate's.", "conduction_offset_eV": "The film's conduction edge less the substrate's.", "work_of_separation_J_per_m2": "The energy to part the interface into two relaxed slabs, with the film still strained.", "shortest_distance_across_A": "The shortest distance between an atom of the substrate and one of the film.", "interface_dipole_eV": "How far joining raises the film's levels against the substrate's, from where a common vacuum level puts them."}, "search": ["the learned potential PET-MAD, with D3's dispersion, relaxed 32 placings of 2 pairs of endings, and has a work of separation of 0.42 J/m² for this one", "MoTe₂ ends, before relaxing and in one cell of its face, in Te, Mo at 1.8 Å", "MgGeAs₂ ends, before relaxing and in one cell of its face, in MgGe, As₄ at 1.5 Å, Mg₂Ge₂ at 3.0 Å (the cut goes through a plane of Mg₂Ge₂, and leaves it partly filled, with MgGe)"], "other_endings": ["in the same DFT with MgGeAs₂ ending in As₂, Mg₂Ge₂ at 1.5 Å, As₄ at 3.0 Å (the cut goes through a plane of As₄, and leaves it partly filled, with As₂), which ranks 0.03 J/m² behind: valence offset −0.03 eV, conduction offset +0.28 eV, dipole +0.18 eV and work of separation 0.23 J/m², with a bare ionisation energy of 5.34 eV for MgGeAs₂ and As–Te nearest across (its joined cell's furthest atom, of As, moved 1.47 Å; less sure, for a rearranged joined cell)"], "bonding": "shortest distance across 3.13 Å (Mg–Te, the film's atom first); contacts within 1.17 times their covalent radii and 0.7 Å of both atoms' shortest: Mg–Te 3.1 per nm² at 3.13–3.21 Å", "structure": {"cell_A": [[0.0, 6.142, 0.0], [-10.637, 0.0, 0.0], [0.0, 0.0, 64.0]], "symbols": "Te Mo Te Te Mo Te Te Mo Te Te Mo Te Te Mo Te Te Mo Te Te Mo Te Te Mo Te Te Mo Te Te Mo Te Te Mo Te Te Mo Te Te Mo Te Te Mo Te Te Mo Te Te Mo Te Te Mo Te Te Mo Te Te Mo Te Te Mo Te Te Mo Te Te Mo Te Te Mo Te Te Mo Te Mg Ge As As As As Mg Mg Ge Ge As As As As Mg Mg Ge Ge As As As As Mg Mg Ge Ge As As As As Mg Mg Ge Ge As As As As Mg Mg Ge Ge As As As As Mg Mg Ge Ge As As As As Mg Mg Ge Ge As As As As Mg Ge", "substrate_atoms": 72, "positions_from_the_learned_potential_A": [[-5.32, 1.02, 6.59], [-7.1, 2.05, 8.38], [-5.32, 1.02, 10.17], [-7.09, 2.05, 13.65], [-5.32, 1.02, 15.44], [-7.09, 2.05, 17.24], [-5.32, 1.02, 20.77], [-7.09, 2.05, 22.56], [-5.32, 1.02, 24.36], [-7.07, 2.02, 27.85], [-5.31, 0.98, 29.65], [-7.07, 2.02, 31.44], [-7.1, 4.09, 6.59], [-8.87, 5.12, 8.38], [-7.1, 4.09, 10.17], [-8.86, 5.12, 13.65], [-7.09, 4.09, 15.44], [-8.86, 5.12, 17.24], [-7.09, 4.09, 20.77], [-8.86, 5.12, 22.56], [-7.09, 4.09, 24.36], [-8.83, 5.1, 27.84], [-7.07, 4.07, 29.64], [-8.83, 5.1, 31.44], [-1.78, 1.02, 6.59], [-3.55, 2.05, 8.38], [-1.78, 1.02, 10.17], [-3.55, 2.05, 13.65], [-1.77, 1.02, 15.44], [-3.55, 2.05, 17.24], [-1.77, 1.02, 20.77], [-3.55, 2.05, 22.56], [-1.77, 1.02, 24.36], [-3.53, 2.02, 27.85], [-1.74, 1.01, 29.64], [-3.53, 2.02, 31.4], [-3.55, 4.09, 6.59], [-5.33, 5.12, 8.38], [-3.55, 4.09, 10.17], [-5.32, 5.12, 13.65], [-3.55, 4.09, 15.44], [-5.32, 5.12, 17.24], [-3.55, 4.09, 20.77], [-5.32, 5.12, 22.56], [-3.55, 4.09, 24.36], [-5.29, 5.09, 27.85], [-3.52, 4.08, 29.65], [-5.3, 5.08, 31.45], [-8.87, 1.02, 6.59], [-0.01, 2.05, 8.38], [-8.87, 1.02, 10.17], [0.0, 2.05, 13.65], [-8.86, 1.02, 15.44], [0.0, 2.05, 17.24], [-8.86, 1.02, 20.77], [0.0, 2.05, 22.56], [-8.86, 1.02, 24.36], [-10.61, 2.04, 27.84], [-8.84, 1.0, 29.64], [-10.6, 2.06, 31.43], [-0.0, 4.09, 6.59], [-1.78, 5.12, 8.38], [-0.01, 4.09, 10.17], [-1.77, 5.12, 13.65], [0.0, 4.09, 15.44], [-1.77, 5.12, 17.24], [0.0, 4.09, 20.77], [-1.77, 5.12, 22.56], [0.0, 4.09, 24.36], [-1.75, 5.11, 27.85], [-10.6, 4.1, 29.64], [-1.74, 5.12, 31.43], [-6.53, 4.66, 55.69], [-10.44, 5.95, 57.41], [-1.69, 5.99, 55.95], [-4.7, 3.0, 55.94], [-0.01, 4.14, 55.73], [-7.95, 0.62, 55.7], [-1.04, 1.92, 54.41], [-3.64, 4.89, 54.4], [-6.24, 1.98, 54.39], [-9.05, 5.16, 54.16], [-7.61, 3.55, 53.0], [-10.34, 0.39, 52.71], [-4.93, 0.57, 52.85], [-2.27, 3.5, 52.66], [-6.28, 5.06, 51.31], [-8.95, 1.99, 51.3], [-0.97, 5.07, 51.31], [-3.62, 1.99, 51.3], [-2.3, 0.46, 49.96], [-4.95, 3.36, 49.81], [-10.28, 3.7, 49.81], [-7.61, 0.46, 49.66], [-0.96, 1.99, 48.32], [-3.64, 5.06, 48.31], [-6.29, 2.0, 48.32], [-8.94, 5.07, 48.31], [-7.62, 3.53, 46.97], [-10.27, 0.29, 46.82], [-4.96, 0.63, 46.82], [-2.3, 3.53, 46.67], [-6.28, 5.06, 45.32], [-8.95, 1.99, 45.32], [-0.97, 5.07, 45.33], [-3.62, 1.99, 45.32], [-2.3, 0.46, 43.98], [-4.95, 3.36, 43.83], [-10.28, 3.7, 43.83], [-7.61, 0.46, 43.68], [-0.96, 1.99, 42.33], [-3.64, 5.06, 42.33], [-6.29, 2.0, 42.34], [-8.94, 5.07, 42.33], [-7.62, 3.53, 40.99], [-10.27, 0.29, 40.84], [-4.96, 0.63, 40.84], [-2.3, 3.53, 40.69], [-6.28, 5.06, 39.34], [-8.95, 1.99, 39.34], [-0.97, 5.07, 39.34], [-3.62, 1.99, 39.34], [-2.31, 0.45, 37.97], [-4.94, 3.36, 37.85], [-10.24, 3.71, 37.85], [-7.65, 0.45, 37.76], [-0.83, 1.92, 36.34], [-3.66, 5.05, 36.28], [-6.39, 2.02, 36.44], [-8.96, 5.13, 36.32], [-7.39, 3.76, 35.03], [-10.42, 0.08, 34.77], [-5.26, 0.56, 34.78], [-1.97, 3.74, 34.64], [-8.87, 1.92, 33.98], [-3.6, 2.18, 34.51]], "relaxed_positions_A": [[-5.32, 1.02, 6.59], [-7.1, 2.05, 8.38], [-5.32, 1.02, 10.17], [-7.09, 2.05, 13.65], [-5.32, 1.02, 15.44], [-7.09, 2.05, 17.24], [-5.32, 1.02, 20.77], [-7.09, 2.05, 22.56], [-5.32, 1.02, 24.36], [-7.07, 2.01, 27.84], [-5.3, 0.96, 29.63], [-7.08, 2.01, 31.41], [-7.1, 4.09, 6.59], [-8.87, 5.12, 8.38], [-7.1, 4.09, 10.17], [-8.86, 5.12, 13.65], [-7.09, 4.09, 15.44], [-8.86, 5.12, 17.24], [-7.09, 4.09, 20.77], [-8.86, 5.12, 22.56], [-7.09, 4.09, 24.36], [-8.83, 5.09, 27.82], [-7.06, 4.07, 29.62], [-8.83, 5.08, 31.43], [-1.78, 1.02, 6.59], [-3.55, 2.05, 8.38], [-1.78, 1.02, 10.17], [-3.55, 2.05, 13.65], [-1.77, 1.02, 15.44], [-3.55, 2.05, 17.24], [-1.77, 1.02, 20.77], [-3.55, 2.05, 22.56], [-1.77, 1.02, 24.36], [-3.53, 2.01, 27.85], [-1.74, 0.99, 29.62], [-3.53, 2.0, 31.39], [-3.55, 4.09, 6.59], [-5.33, 5.12, 8.38], [-3.55, 4.09, 10.17], [-5.32, 5.12, 13.65], [-3.55, 4.09, 15.44], [-5.32, 5.12, 17.24], [-3.55, 4.09, 20.77], [-5.32, 5.12, 22.56], [-3.55, 4.09, 24.36], [-5.29, 5.08, 27.83], [-3.52, 4.07, 29.63], [-5.29, 5.06, 31.45], [-8.87, 1.02, 6.59], [-0.01, 2.05, 8.38], [-8.87, 1.02, 10.17], [0.0, 2.05, 13.65], [-8.86, 1.02, 15.44], [0.0, 2.05, 17.24], [-8.86, 1.02, 20.77], [0.0, 2.05, 22.56], [-8.86, 1.02, 24.36], [-10.61, 2.03, 27.83], [-8.85, 0.98, 29.62], [-10.61, 2.05, 31.41], [-0.0, 4.09, 6.59], [-1.78, 5.12, 8.38], [-0.01, 4.09, 10.17], [-1.77, 5.12, 13.65], [0.0, 4.09, 15.44], [-1.77, 5.12, 17.24], [0.0, 4.09, 20.77], [-1.77, 5.12, 22.56], [0.0, 4.09, 24.36], [-1.75, 5.09, 27.83], [-10.61, 4.09, 29.62], [-1.74, 5.11, 31.42], [-6.54, 4.68, 55.74], [-10.44, 5.98, 57.46], [-1.69, 6.01, 55.99], [-4.7, 3.03, 55.99], [-0.02, 4.16, 55.77], [-7.95, 0.65, 55.75], [-1.04, 1.95, 54.45], [-3.64, 4.91, 54.44], [-6.25, 2.0, 54.43], [-9.05, 5.18, 54.21], [-7.61, 3.57, 53.04], [-10.35, 0.41, 52.76], [-4.94, 0.6, 52.9], [-2.28, 3.53, 52.71], [-6.28, 5.09, 51.35], [-8.96, 2.02, 51.35], [-0.98, 5.09, 51.35], [-3.63, 2.02, 51.35], [-2.3, 0.48, 50.0], [-4.96, 3.38, 49.85], [-10.28, 3.73, 49.86], [-7.62, 0.48, 49.71], [-0.96, 2.02, 48.36], [-3.64, 5.09, 48.36], [-6.29, 2.02, 48.36], [-8.94, 5.09, 48.36], [-7.62, 3.55, 47.01], [-10.28, 0.31, 46.86], [-4.96, 0.65, 46.87], [-2.3, 3.55, 46.71], [-6.28, 5.09, 45.37], [-8.96, 2.02, 45.37], [-0.98, 5.09, 45.37], [-3.63, 2.02, 45.37], [-2.3, 0.48, 44.02], [-4.96, 3.38, 43.87], [-10.28, 3.73, 43.87], [-7.62, 0.48, 43.72], [-0.96, 2.02, 42.38], [-3.64, 5.09, 42.38], [-6.29, 2.02, 42.38], [-8.94, 5.09, 42.38], [-7.62, 3.55, 41.03], [-10.28, 0.31, 40.88], [-4.96, 0.65, 40.88], [-2.3, 3.55, 40.73], [-6.28, 5.09, 39.39], [-8.96, 2.02, 39.39], [-0.98, 5.09, 39.39], [-3.63, 2.02, 39.39], [-2.31, 0.48, 38.02], [-4.95, 3.38, 37.9], [-10.26, 3.74, 37.88], [-7.67, 0.46, 37.8], [-0.86, 1.94, 36.37], [-3.68, 5.09, 36.36], [-6.4, 2.05, 36.5], [-8.98, 5.15, 36.34], [-7.36, 3.8, 35.06], [-10.42, 0.13, 34.76], [-5.28, 0.59, 34.81], [-2.04, 3.78, 34.66], [-8.78, 1.92, 34.04], [-3.67, 2.25, 34.66]], "largest_force_eV_per_A": 0.018}, "notes_on_the_results": {"known_limit": "Our DFT code often warns that a k-mesh, which is shifted off Γ, lacks the crystal's symmetry. For 107 bulk crystals with that warning, the HSE06 gaps were within 0.1 eV of VASP's. Its effect on the slabs is untested. ", "warnings": ["MgGeAs₂'s bare levels, and so the dipole, are those of its partly filled plane, and may be far from a real surface's. So may the line-up, where the crystals hardly bond.", "The joined cell has rearranged, moving an atom of Ge in MgGeAs₂ by 1.3 Å, and another search could end elsewhere.", "Alone, the slab of MgGeAs₂ has rearranged, moving an atom of Ge by 1.6 Å. Its bare levels are that slab's, and the work is measured against it."]}, "run_times": ["structure search with the learned potential PET-MAD and D3 (136 atoms): 298 s on 16 vCPUs (AMD EPYC).", "r²SCAN+rVV10 potentials and edges of a bulk crystal in our DFT code, 2 runs (6 to 8 atoms): 4 to 6 s each on 16 vCPUs (AMD EPYC).", "HSE06 band edges of a bulk crystal in our DFT code, 2 runs (6 to 8 atoms): 21 to 31 s each on 16 vCPUs (AMD EPYC, Intel Xeon).", "r²SCAN+rVV10 relaxation of a slab in our DFT code, 5 runs (64 to 136 atoms): 62 to 728 s each on 16 vCPUs (AMD EPYC).", "r²SCAN+rVV10 single point of a slab in our DFT code, 5 runs (64 to 136 atoms): 35 to 335 s each on 16 vCPUs (AMD EPYC)."]}